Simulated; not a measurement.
{"property": "wetting of a surface by a metal: the energies of its first pseudomorphic layers", "metal": "Pd", "substrate": "Re(0001)", "series": ["Whole layers on Re(0001), by the metal", "Whole layers of Pd, by the substrate"], "slab": "The slab was cut from the bulk crystal, and its lowest 2 atoms are held. Its cell has 8 atoms.", "method": "Plane-wave PAW DFT, with a dipole correction, a 17×17 k-mesh and 0.15 eV of Gaussian smearing, from which the energies are extrapolated to none. r²SCAN+rVV10 (cutoff 450 eV) chose the structures. PBEsol (420 eV), rev-vdW-DF2 (420 eV) and RPBE (420 eV) relaxed those again wherever they give a value, with no wider search. Each of these has its own lattice constant, with r²SCAN+rVV10's c/a. In the DFT code each final energy had a search for lower electronic states with collinear spins, which doesn't try every magnetic order. There is no spin–orbit, zero-point or thermal term, and no vibrations were calculated. The free atom is in each method's lowest state, which needn't be the real atom's.", "search": "Each layer has one atom in the face's smallest cell. It was relaxed from each deep hollow of the best stack so far. Each method then relaxed the best again from a shifted start with no symmetry, while the other places may be saddles. The buried layer began as the first, with its atom and the substrate's top one swapped. The face's smallest cell allows nothing with a longer period, such as a slightly denser or looser layer, a dislocation, a ripple, or an alloy or antiferromagnetic order within a layer, any of which could lie lower. The clean face is unreconstructed too, which favours wetting where the real one reconstructs.", "definitions": "A layer's energy is the best stack's with it less the best without it, for each atom, over the unstrained bulk metal. If the first is negative, a whole layer is lower than large islands on this bare surface, so the metal wets it in equilibrium. If it's positive, this pseudomorphic layer alone doesn't wet.", "known_errors": "This method missed our own mark against measurements. In r²SCAN+rVV10 the first layer's sign gave the observed growth in 29 of 35 pairs, and wrongly said 'wets' in 1 and 'does not wet' in 5, while guessing that metals alone are wetted gets 29. Most of the latter misses are cobalt's. Real growth needn't be in equilibrium, and no nitride or carbide was among those pairs. On twelve of their own faces, metals' layers, which should be zero, were within 0.04 eV of it (about 1% of their cohesive energies). The smallest cell can hold a layer that isn't stable. Growing a stack layer by layer can miss a lower one. ", "doubts": ["Bulk Pd is magnetic in r²SCAN+rVV10 and RPBE, which the real metal isn't."], "layers'_energies_over_the_bulk_metal_eV": {"layer 1": {"r²SCAN+rVV10": -0.57, "PBEsol": -0.62, "rev-vdW-DF2": -0.61, "RPBE": -0.6}, "layer 2": {"r²SCAN+rVV10": -0.13, "PBEsol": -0.13, "rev-vdW-DF2": -0.12, "RPBE": -0.12}, "layer 3": {"r²SCAN+rVV10": 0.11, "PBEsol": 0.11, "rev-vdW-DF2": 0.1, "RPBE": 0.1}}, "agreement_on_the_sign": {"layer 1": "all 4 methods agree", "layer 2": "all 4 methods agree", "layer 3": "all 4 methods agree"}, "first_layer's_change_of_the_surface_energy_J_per_m2": {"r²SCAN+rVV10": -1.39, "PBEsol": -1.52, "rev-vdW-DF2": -1.47, "RPBE": -1.44}, "first_layer's_binding_against_free_atoms_eV": {"r²SCAN+rVV10": 5.01, "PBEsol": 5.07, "rev-vdW-DF2": 4.63, "RPBE": 3.7}, "first_layer_buried_under_the_substrate's_top_layer_over_lying_on_it_eV": {"r²SCAN+rVV10": 1.11, "PBEsol": 1.07, "rev-vdW-DF2": 1.08, "RPBE": 1.12}, "free_atom's_unpaired_electrons": {"r²SCAN+rVV10": 0.0, "PBEsol": 0.0, "rev-vdW-DF2": 0.0, "RPBE": 0.0}, "bulk_metal_cohesive_energy_eV": {"r²SCAN+rVV10": 4.44, "PBEsol": 4.44, "rev-vdW-DF2": 4.02, "RPBE": 3.09}, "in_r²SCAN+rVV10": {"surface_cell_ang": [[2.752, 0.0], [1.376, 2.383]], "bulk_metal": "fcc, with a = 3.890 Å", "principal_strains_of_the_layers_percent": {"against its own fcc (111)": [0.0, 0.0]}, "clean_slab": {"work_function_eV": 5.07}, "with 1 layer": {"neighbours_beneath_from_the_first_layer_up": ["2 Re at 2.71 Å and 1 Re at 2.72 Å, and straight above Re at a depth of 4.35 Å"], "top_layer's_other_places_over_this_one_eV": {"1 Re at 2.74 Å and 2 Re at 2.75 Å": 0.07}, "bader_charges_from_the_first_layer_up_e": [-0.21], "Hirshfeld_moments_from_the_first_layer_up_muB": [0.0], "top_layer's_d_band_centre_within_-10_to_8_eV_of_the_Fermi_level_eV": -2.52, "work_function_eV": 4.62, "atoms_ang": ["Re 0.000 0.000 2.000", "Re 2.752 1.589 4.226", "Re 0.000 0.000 6.486", "Re 2.750 1.589 8.675", "Re -0.002 0.001 10.944", "Re 2.749 1.590 13.129", "Re -0.003 0.002 15.410", "Re 2.748 1.591 17.556", "Pd 4.123 2.386 19.757"]}, "with 2 layers": {"neighbours_beneath_from_the_first_layer_up": ["3 Re at 2.69 Å, and straight above Re at a depth of 4.33 Å", "2 Pd at 2.78 Å and 1 Pd at 2.79 Å"], "top_layer's_other_places_over_this_one_eV": {"3 Pd at 2.79 Å, and straight above Re at a depth of 4.47 Å": 0.02}, "bader_charges_from_the_first_layer_up_e": [-0.12, -0.08], "Hirshfeld_moments_from_the_first_layer_up_muB": [0.0, 0.0], "top_layer's_d_band_centre_within_-10_to_8_eV_of_the_Fermi_level_eV": -1.82, "work_function_eV": 5.35, "atoms_ang": ["Re 0.000 0.000 2.000", "Re 2.752 1.589 4.226", "Re 0.000 0.000 6.486", "Re 2.752 1.588 8.678", "Re 0.000 0.000 10.945", "Re 2.752 1.588 13.137", "Re 0.000 0.000 15.411", "Re 2.752 1.588 17.563", "Pd 4.128 2.382 19.737", "Pd 5.503 3.177 22.025"]}, "with 3 layers": {"neighbours_beneath_from_the_first_layer_up": ["3 Re at 2.71 Å, and straight above Re at a depth of 4.34 Å", "2 Pd at 2.78 Å and 1 Pd at 2.79 Å", "1 Pd at 2.76 Å and 2 Pd at 2.77 Å, and straight above Re at a depth of 6.74 Å"], "top_layer's_other_places_over_this_one_eV": {"3 Pd at 2.78 Å, and straight above Pd at a depth of 4.57 Å": 0.02}, "bader_charges_from_the_first_layer_up_e": [-0.15, -0.02, -0.03], "Hirshfeld_moments_from_the_first_layer_up_muB": [0.07, 0.25, 0.29], "top_layer's_d_band_centre_within_-10_to_8_eV_of_the_Fermi_level_eV": -1.83, "work_function_eV": 5.31, "atoms_ang": ["Re 0.000 0.000 2.000", "Re 2.752 1.589 4.226", "Re 0.002 0.001 6.486", "Re 2.754 1.590 8.677", "Re 0.004 0.002 10.943", "Re 2.757 1.590 13.134", "Re 0.008 0.002 15.406", "Re 2.760 1.590 17.558", "Pd 4.138 2.384 19.750", "Pd 5.518 3.181 22.036", "Pd 6.895 3.978 24.301"]}, "with the buried layer": {"top_atoms_ang": ["Re 2.752 1.588 13.191", "Re 0.000 0.000 15.335", "Pd 2.752 1.588 17.606", "Re 4.128 2.383 19.823"]}}, "run_times": ["r²SCAN+rVV10 relaxation of a bulk metal in the DFT code, 2 runs (1 to 2 atoms): 9 to 15 s each on 8 vCPUs (AMD EPYC).", "r²SCAN+rVV10 relaxation of a clean slab (8 atoms): 96 s on 16 vCPUs (AMD EPYC).", "r²SCAN+rVV10 relaxation of whole layers, with the search for lower states, in the DFT code, 8 runs (9 to 11 atoms): 202 to 1,785 s each on 8 vCPUs (AMD EPYC).", "r²SCAN+rVV10 relaxation of whole layers from a shifted start, with no symmetry, in the DFT code, 4 runs (9 to 11 atoms): 84 to 241 s each on 8 vCPUs (AMD EPYC).", "PBEsol relaxation of a bulk metal in the DFT code, 2 runs (1 to 2 atoms): 7 to 9 s each on 8 vCPUs (AMD EPYC).", "PBEsol relaxation of a clean slab (8 atoms): 9 s on 16 vCPUs (AMD EPYC).", "PBEsol relaxation of whole layers, with the search for lower states, in the DFT code, 4 runs (9 to 11 atoms): 129 to 310 s each on 8 vCPUs (AMD EPYC).", "PBEsol relaxation of whole layers from a shifted start, with no symmetry, in the DFT code, 4 runs (9 to 11 atoms): 64 to 138 s each on 8 vCPUs (AMD EPYC, Intel Xeon).", "rev-vdW-DF2 relaxation of a bulk metal in the DFT code, 2 runs (1 to 2 atoms): 9 to 11 s each on 8 vCPUs (AMD EPYC).", "rev-vdW-DF2 relaxation of a clean slab (8 atoms): 9 s on 16 vCPUs (AMD EPYC).", "rev-vdW-DF2 relaxation of whole layers, with the search for lower states, in the DFT code, 4 runs (9 to 11 atoms): 153 to 212 s each on 8 vCPUs (AMD EPYC).", "rev-vdW-DF2 relaxation of whole layers from a shifted start, with no symmetry, in the DFT code, 4 runs (9 to 11 atoms): 57 to 91 s each on 8 vCPUs (AMD EPYC).", "RPBE relaxation of a bulk metal in the DFT code, 2 runs (1 to 2 atoms): 8 to 12 s each on 8 vCPUs (AMD EPYC).", "RPBE relaxation of a clean slab (8 atoms): 6 s on 16 vCPUs (AMD EPYC).", "RPBE relaxation of whole layers, with the search for lower states, in the DFT code, 4 runs (9 to 11 atoms): 129 to 243 s each on 8 vCPUs (AMD EPYC).", "RPBE relaxation of whole layers from a shifted start, with no symmetry, in the DFT code, 4 runs (9 to 11 atoms): 44 to 93 s each on 8 vCPUs (AMD EPYC).", "r²SCAN+rVV10 single point of a clean slab, with the search for lower states, in the DFT code (8 atoms): 92 s on 16 vCPUs (AMD EPYC).", "r²SCAN+rVV10 states of a free atom in the DFT code (1 atoms): 108 s on 8 vCPUs (AMD EPYC).", "PBEsol single point of a clean slab, with the search for lower states, in the DFT code (8 atoms): 35 s on 16 vCPUs (AMD EPYC).", "PBEsol states of a free atom in the DFT code (1 atoms): 14 s on 8 vCPUs (AMD EPYC).", "rev-vdW-DF2 single point of a clean slab, with the search for lower states, in the DFT code (8 atoms): 41 s on 16 vCPUs (AMD EPYC).", "rev-vdW-DF2 states of a free atom in the DFT code (1 atoms): 28 s on 8 vCPUs (AMD EPYC).", "RPBE single point of a clean slab, with the search for lower states, in the DFT code (8 atoms): 48 s on 16 vCPUs (AMD EPYC).", "RPBE states of a free atom in the DFT code (1 atoms): 18 s on 8 vCPUs (AMD EPYC)."]}